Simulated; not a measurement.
{"material": "amorphous Al₅₉Si₂₃Y₁₈ oxide", "family": "silicate, aluminate and oxynitride glasses", "design": {"Al": 59, "Mg": 0, "Sr": 0, "La": 0, "Y": 18, "Sc": 0, "Ta": 0, "Ti": 0, "nitrogen": 0}, "nominal_atomic_percent": {"Al": 22.56, "Si": 8.79, "Y": 6.88, "O": 61.76}, "method": "One small cell of this glass, which a learned potential quenched from the melt. r²SCAN in the DFT code relaxed the atoms without spin, in a cell whose volume the potential had set, and HSE06 was run on the result. A gap lies between a cell's highest filled and lowest empty levels at Γ, so tail and defect states count. The formation energy is from the elements' crystals and O₂ and N₂ molecules, with no correction. The quench is many orders of magnitude faster than any real melt's, and the glass has no hydrogen or pores, so a deposited film may be denser or lighter. This composition may crystallise or unmix when it is really melted.", "check_against_measurements": "None of these values has been checked against measurements.", "atoms_in_the_cell": {"Al": 18, "O": 50, "Si": 7, "Y": 6}, "shows_crystalline_order": false, "formation_energy_ev_per_atom": -3.206, "r2scan_gap_ev": 4.389, "hse06_gap_ev": 5.455, "relaxation": {"converged": true, "steps": 8, "energy_change_ev": -0.077, "largest_force_left_ev_per_angstrom": 0.04}, "structure_from_the_learned_potential": {"cubic_cell_side_angstrom": 10.093, "positions_angstrom": {"Al": [[2.579, 0.801, 7.95], [3.005, 1.611, 5.154], [0.619, 3.095, 8.189], [6.359, 5.53, 6.183], [8.321, 5.821, 1.04], [2.088, 8.772, 5.294], [3.274, 5.022, 2.178], [3.588, 6.038, 5.085], [5.569, 0.387, 8.377], [8.634, 3.829, 5.789], [6.083, 8.002, 7.797], [0.982, 0.023, 2.525], [5.976, 2.582, 6.579], [0.761, 6.137, 6.273], [6.565, 9.961, 5.365], [3.928, 5.95, 9.329], [3.404, 3.967, 7.034], [0.605, 6.908, 2.013]], "O": [[2.25, 5.144, 6.025], [9.46, 0.326, 7.406], [2.345, 6.784, 9.577], [9.106, 6.523, 2.681], [9.033, 9.641, 9.997], [4.189, 4.392, 8.545], [6.648, 9.239, 9.063], [4.217, 2.622, 6.144], [6.765, 1.59, 5.414], [6.772, 5.09, 1.892], [8.193, 9.427, 4.978], [9.729, 2.103, 9.449], [1.799, 5.822, 2.723], [6.922, 5.504, 4.508], [2.316, 0.834, 1.623], [5.858, 9.855, 3.76], [4.276, 5.309, 0.824], [7.034, 7.034, 6.706], [2.61, 0.183, 6.298], [3.876, 1.499, 3.676], [2.628, 3.402, 2.344], [1.35, 0.136, 9.049], [9.71, 3.652, 1.614], [0.681, 7.669, 5.423], [8.108, 4.416, 9.876], [4.821, 7.247, 8.657], [1.146, 8.532, 1.738], [7.524, 2.207, 0.922], [1.12, 4.49, 9.025], [7.066, 4.005, 6.63], [9.669, 2.971, 6.854], [10.088, 6.287, 0.45], [4.462, 5.487, 3.488], [9.544, 5.312, 5.416], [4.674, 5.261, 6.188], [0.312, 6.634, 7.866], [7.663, 7.276, 0.283], [7.023, 9.492, 1.594], [5.728, 9.509, 6.842], [4.68, 2.194, 1.249], [1.492, 2.436, 4.854], [1.415, 9.896, 4.183], [8.784, 2.888, 4.319], [2.234, 2.523, 7.76], [4.46, 8.681, 1.671], [6.017, 2.043, 8.264], [3.927, 0.219, 8.884], [3.418, 7.716, 5.1], [9.55, 0.796, 2.797], [6.326, 7.42, 3.111]], "Si": [[5.78, 8.849, 2.519], [0.898, 6.052, 9.223], [6.091, 5.802, 3.15], [3.412, 1.938, 2.207], [9.837, 0.431, 8.932], [8.801, 3.076, 0.443], [7.648, 8.854, 0.215]], "Y": [[0.597, 3.862, 3.487], [2.882, 8.982, 0.309], [7.555, 1.424, 2.984], [9.832, 1.016, 5.346], [8.546, 7.306, 4.678], [5.785, 3.557, 0.039]]}}, "structure_relaxed_by_dft": {"cubic_cell_side_angstrom": 10.093, "positions_angstrom": {"Al": [[2.58, 0.806, 7.945], [2.991, 1.633, 5.152], [0.64, 3.104, 8.259], [6.369, 5.532, 6.161], [8.343, 5.779, 1.048], [2.092, 8.77, 5.264], [3.259, 5.029, 2.171], [3.603, 6.047, 5.08], [5.581, 0.371, 8.368], [8.66, 3.827, 5.837], [6.122, 7.977, 7.789], [0.969, 0.035, 2.524], [5.97, 2.587, 6.569], [0.774, 6.125, 6.262], [6.568, 9.958, 5.351], [3.938, 5.956, 9.332], [3.394, 3.973, 7.03], [0.605, 6.922, 2.005]], "O": [[2.266, 5.15, 6.007], [9.372, 0.328, 7.437], [2.364, 6.804, 9.601], [9.114, 6.535, 2.68], [9.044, 9.614, 10.033], [4.175, 4.397, 8.541], [6.653, 9.22, 9.082], [4.208, 2.635, 6.14], [6.74, 1.586, 5.402], [6.772, 5.069, 1.882], [8.195, 9.451, 4.907], [9.739, 2.098, 9.492], [1.797, 5.839, 2.723], [6.927, 5.504, 4.487], [2.309, 0.835, 1.618], [5.839, 9.859, 3.75], [4.28, 5.289, 0.82], [7.075, 7.033, 6.674], [2.589, 0.193, 6.288], [3.837, 1.481, 3.671], [2.614, 3.405, 2.358], [1.332, 0.115, 9.02], [9.617, 3.75, 1.622], [0.688, 7.655, 5.413], [8.084, 4.397, 9.832], [4.868, 7.203, 8.629], [1.144, 8.55, 1.734], [7.501, 2.207, 0.935], [1.178, 4.484, 9.101], [7.065, 4.005, 6.624], [9.693, 2.998, 6.918], [10.091, 6.309, 0.441], [4.459, 5.482, 3.48], [9.562, 5.298, 5.402], [4.686, 5.276, 6.184], [0.362, 6.603, 7.863], [7.658, 7.246, 0.292], [7.042, 9.469, 1.613], [5.749, 9.484, 6.84], [4.66, 2.177, 1.24], [1.481, 2.447, 4.857], [1.366, 9.892, 4.185], [8.8, 2.867, 4.372], [2.23, 2.524, 7.76], [4.471, 8.684, 1.647], [6.002, 2.036, 8.253], [3.929, 0.2, 8.866], [3.431, 7.725, 5.073], [9.581, 0.887, 2.763], [6.307, 7.415, 3.098]], "Si": [[5.777, 8.843, 2.513], [0.931, 6.054, 9.24], [6.085, 5.801, 3.135], [3.394, 1.944, 2.204], [9.817, 0.422, 8.939], [8.767, 3.084, 0.45], [7.654, 8.823, 0.233]], "Y": [[0.579, 3.869, 3.49], [2.872, 9.013, 0.326], [7.576, 1.404, 2.999], [9.856, 1.035, 5.378], [8.567, 7.315, 4.681], [5.741, 3.553, 0.037]]}}, "run_times": ["a learned potential's quench at 7 K/ps in LAMMPS, 4 melts to a run, 4 runs (400 atoms): 2,677 to 2,931 s each on 4 vCPUs (Intel Xeon).", "a learned potential's quench of 6 small cells in LAMMPS (81 atoms): 241 s on 4 vCPUs (AMD EPYC).", "r²SCAN relaxation, 6 runs (81 atoms): 24 to 74 s each on 16 vCPUs (AMD EPYC, Intel Xeon).", "r²SCAN single point, 6 runs (81 atoms): 6 to 12 s each on 16 vCPUs (AMD EPYC, Intel Xeon).", "HSE06 single point, 6 runs (81 atoms): 11 to 31 s each on 16 vCPUs (AMD EPYC, Intel Xeon)."]}